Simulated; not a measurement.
{"formula": "FrSbBrF3", "space_group": "P-1", "property": "effective masses", "method": {"name": "r²SCAN without spin–orbit coupling or phonons, as the bare bands' conductivity masses, averaged over each edge's carriers at 300 K", "program": "The DFT code and BoltzTraP2 26.3.1"}, "notes": ["A carrier's mass is the harmonic mean over directions.", "The distance to the next band is the least at one k-point, among the states within 0.1 eV of the edge.", "Spin–orbit coupling on its heavy atoms can change the masses markedly.", "Values are capped at 50 mₑ. A heavier mass is only rough, and the interpolation's noise can make it far too light.", "Coordinates of k are in the reciprocal axes of the conventional cell.", "The remaining notes are on the crystal's structure and ground state.", "Nearly all the compounds of Fr from which the hull is built are copies of like elements' compounds, so a missing competing phase is likelier than usual.", "The gap of a halide in r²SCAN is typically 25 to 35% too narrow, by our tests."], "caution": "Some of these results are doubtful; see the notes after them.", "values": {"electron_mass_mₑ": 1.1, "electron_masses_by_direction_mₑ": {"at 14° from a": 0.67, "at 17° from the normal to the ac plane": 0.99, "at 15° from the normal to the ab plane": 3.1}, "electron_density_of_states_mass_mₑ": 1.3, "effective_density_of_conduction_states_at_300_K_per_cm3": 3.6e+19, "conduction_bottom_at": "zone-boundary point k = (0, 0.5, −0.5)", "distance_to_the_next_conduction_band_eV": 0.64, "hole_mass_mₑ": 6.9, "hole_masses_by_direction_mₑ": {"at 10° from [110]": 2.8, "at 11° from a": 16, "at 6° from the normal to the ab plane": "over 50"}, "hole_density_of_states_mass_mₑ": 11, "effective_density_of_valence_states_at_300_K_per_cm3": 9e+20, "valence_top_at": "zone-boundary point k = (0, 0, 0.5)", "distance_to_the_next_valence_band_eV": 0.05}, "structure": {"cell": {"a": 4.645, "b": 8.194, "c": 9.372, "alpha": 111.96, "beta": 98.64, "gamma": 102.94}, "sites": [["Fr", "2i", 0.0071, 0.1759, 0.3442], ["Sb", "2i", 0.3238, 0.6422, 0.2013], ["Br", "2i", 0.4477, 0.2676, 0.0595], ["F", "2i", 0.2332, 0.2872, 0.7176], ["F", "2i", 0.311, 0.6097, 0.3994], ["F", "2i", 0.3868, 0.9077, 0.3198]], "relaxed_in": "r²SCAN", "starting_structure": "a guess, made by putting other elements into another crystal's structure, with its cell estimated from like compounds, by learned potentials and a fit to DFT's volumes"}, "ground_state": {"method": "r²SCAN", "program": "dft", "energy_above_hull_meV_per_atom": 0, "magnetic_order": "none"}, "notes_on_the_results": {"notes": ["Holes, whose edge lies at the zone-boundary point k = (0, 0, 0.5): 2.78 mₑ at 10° from [110], 15.5 at 11° from a and 79 at 6° from the normal to the ab plane, with a harmonic mean of 6.87. Their density-of-states mass, with all bands and valleys, is 10.8 mₑ. At the edge's own wavevector, the next band lies 0.41 eV lower. Among the states within 0.1 eV of the edge, that vertical distance falls to about 0.05 eV."], "on_the_method": {"known_error": "We have no test on bands as narrow as its holes', whose masses depend strongly on the functional, and whose real carriers often hop as small polarons, while in our tests the electrons' masses of 12 semiconductors were 8% off HSE06's."}}, "run_times": {"this_property": ["r²SCAN single point with band energies, 5 runs (12 atoms, 40 k-points): from 8 s (bands at 101 k-points) to 43 s (bands at 304 k-points) on 16 vCPUs, summing to 2.0 min.", "r²SCAN single point with band energies (12 atoms, 40 k-points, bands at 1 k-point): 14 s on 4 vCPUs (AMD EPYC).", "BoltzTraP2, band interpolation and Boltzmann transport (12 atoms, 5 bands, 627 irreducible k-points): 11 s on 4 vCPUs (Intel Xeon).", "Together these used 34 vCPU-minutes."]}}